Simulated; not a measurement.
{"series": "The ideal strength of AlB2-type crystals in shear on (1 0 -1 0) along [-1 2 -1 0]", "what_changes": "the crystal", "about": "These values are gathered from the members' own records, and the series may have further members that aren't given here. A pair of members is compared in the methods that have both. The methods disagree on it if two put it in opposite orders, each by more than any stated margin, and it's otherwise too close to tell if one is within that margin. Signs are counted likewise. A percentage is null where the mean size is within the margin. Agreement between methods doesn't show that they're right.", "quantities": [{"quantity": "the peak stress, in GPa", "methods_and_checks": ["The ideal strength is the first peak of the true stress against the engineering strain, along a path that keeps the cell's periodicity and the symmetry that the load leaves. It is an upper bound for a crystal with no defects, and real ones usually fail far below it. Each functional followed its own path in VASP 6.6.1 (a patched build). On the cases calculated so far, the main method missed its check against published measurements, most of them taken from abstracts or at second hand: a crystal's lowest limit in shear differed from the stress at an indenter's first pop-in by 38% (1.9 GPa) at the median of 22 crystals, and was the higher in 12, and the order was right in 83% of the pairs whose measurements differ by over 30%."], "members": [{"member": "AlB2-type TiB2", "r2SCAN": 64.6, "PBEsol": 69.5, "RPBE": 60.3}, {"member": "AlB2-type ZrB2", "r2SCAN": 36.0, "PBEsol": 41.2, "RPBE": 35.2}, {"member": "AlB2-type HfB2", "r2SCAN": 41.6, "PBEsol": 45.2, "RPBE": 38.4}], "agreement": {"margin": 0.2, "all methods": {"on_each_member's_sign": {"agree": 3, "disagree": 0}, "on_each_pair's_order": {"agree": 3, "disagree": 0}}, "PBEsol against r2SCAN": {"on_each_member's_sign": {"agree": 3, "disagree": 0}, "on_each_pair's_order": {"agree": 3, "disagree": 0}, "mean_difference": 4.57, "mean_absolute_difference_as_percent_of_the_mean_size": 9.6, "mean_absolute_difference_in_changes_between_members_as_percent_of_their_mean_size": 5.6}, "RPBE against r2SCAN": {"on_each_member's_sign": {"agree": 3, "disagree": 0}, "on_each_pair's_order": {"agree": 3, "disagree": 0}, "mean_difference": -2.77, "mean_absolute_difference_as_percent_of_the_mean_size": 5.8, "mean_absolute_difference_in_changes_between_members_as_percent_of_their_mean_size": 12.2}}}, {"quantity": "the strain at the peak, in per cent", "methods_and_checks": ["The ideal strength is the first peak of the true stress against the engineering strain, along a path that keeps the cell's periodicity and the symmetry that the load leaves. It is an upper bound for a crystal with no defects, and real ones usually fail far below it. Each functional followed its own path in VASP 6.6.1 (a patched build). On the cases calculated so far, the main method missed its check against published measurements, most of them taken from abstracts or at second hand: a crystal's lowest limit in shear differed from the stress at an indenter's first pop-in by 38% (1.9 GPa) at the median of 22 crystals, and was the higher in 12, and the order was right in 83% of the pairs whose measurements differ by over 30%."], "members": [{"member": "AlB2-type TiB2", "r2SCAN": 28.0, "PBEsol": 31.5, "RPBE": 28.0}, {"member": "AlB2-type ZrB2", "r2SCAN": 17.5, "PBEsol": 20.2, "RPBE": 19.1}, {"member": "AlB2-type HfB2", "r2SCAN": 21.0, "PBEsol": 22.8, "RPBE": 19.9}], "agreement": {"margin": 2.0, "all methods": {"on_each_member's_sign": {"agree": 3, "disagree": 0}, "on_each_pair's_order": {"agree": 2, "disagree": 0, "too_close_to_tell": 1}}, "PBEsol against r2SCAN": {"on_each_member's_sign": {"agree": 3, "disagree": 0}, "on_each_pair's_order": {"agree": 3, "disagree": 0}, "mean_difference": 2.67, "mean_absolute_difference_as_percent_of_the_mean_size": 12.0, "mean_absolute_difference_in_changes_between_members_as_percent_of_their_mean_size": 16.2}, "RPBE against r2SCAN": {"on_each_member's_sign": {"agree": 3, "disagree": 0}, "on_each_pair's_order": {"agree": 2, "disagree": 0, "too_close_to_tell": 1}, "mean_difference": 0.167, "mean_absolute_difference_as_percent_of_the_mean_size": 4.1, "mean_absolute_difference_in_changes_between_members_as_percent_of_their_mean_size": 25.7}}}]}